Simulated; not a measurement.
{"material": "C2/c SrGa₄O₇(100) on Fdd2 PtF₄(010)", "family": "junctions of semiconductors and insulators", "design": {"substrate": "PtF4", "film": "SrGa4O7", "fit": 1}, "method": "One abrupt interface between two stoichiometric slabs in vacuum, at 0 K, with the film strained to the substrate. Indices are on the axes of each space group's standard setting. Each crystal was relaxed beforehand in r²SCAN+rVV10 in VASP. The learned potential PET-MAD ranked its faces and endings, and with D3 chose the arrangement, and but for magnetic metals and some other magnets set the film's thinning and inner displacements and each slab's far face, which DFT holds as they are. r²SCAN+rVV10 in our DFT code (PAW, 480 eV, dipole correction) relaxed up to 6 Å on each side of the interface, and the same atoms of each slab alone, for up to three pairs of endings. The values are those of the pair with the highest work of separation less the cost of its two cuts, which is the potential's less what the bare slabs gain in DFT. Band edges are those of the unstrained bulk crystals in HSE06, plus any spin–orbit shift from r²SCAN in VASP, lined up by the atoms' potentials in each slab's middle, and followed to the interface along any field there.", "check_against_measurements": {"summary": "The valence offsets were compared with published measurements on 103 pairs, whatever face was measured, and the conduction offsets on 40, many of them derived from measured gaps. They were 0.91 and 0.93 eV off (root mean square). Half of the valence offsets were within 0.38 eV, but 19 missed by over 1 eV, and the worst by 3.9 eV. Sorted afterwards, those with a face that is said to be made neutral by a partly filled plane, or with a warning of a field, did no better than predicting no change, and those with a gap of over 6 eV were about 1.2 eV off. The work and the dipole are unchecked. About a fifth of the library was added after this comparison: most of its magnets, ordered alloys and semimetals, every crystal of over 24 atoms, and those with Pr, Nd or a noble gas.", "properties": {"valence offset": {"bar": "missed, with a mean error in a change of 0.92 eV, against a bar of 0.35 and 1.76 for predicting no change", "least_change_taken_as_resolved": "0.95 eV"}, "conduction offset": {"bar": "missed, with a mean error in a change of 0.70 eV, against a bar of 0.35 and 1.42 for predicting no change", "least_change_taken_as_resolved": "0.95 eV"}}}, "warnings": ["Nothing tests how far the two crystals would react in time, or whether this interface could be grown. Other faces, endings or oxygen contents can give very different values."], "caution": "Some of these results are doubtful; see the notes after them.", "substrate": {"formula": "PtF4", "space_group": "Fdd2", "lattice_lengths_A": [9.236, 9.595, 5.534], "face": "(010)", "cells_in_the_ending": 1, "outer_planes_before_relaxing": "F, F at 0.8 Å, Pt at 1.6 Å, F₂ at 2.4 Å (the cut goes through a plane of F₂, and leaves it partly filled, with F)", "on_the_relaxed_bare_face": "each element's outermost atom lies at a depth of 0.0 Å for F and 1.4 Å for Pt", "hse06_gap_eV": 3.3, "r2scan_rvv10_gap_without_spin_orbit_coupling_eV": 1.82, "spin_orbit_coupling_included": true, "bare_ionisation_energy_eV": 11.69, "bare_electron_affinity_eV": 8.38}, "film": {"formula": "SrGa4O7", "space_group": "C2/c", "lattice_lengths_A": [13.459, 9.214, 5.705], "face": "(100)", "cells_in_the_ending": 1, "outer_planes_before_relaxing": "Sr₂O₂, Ga₂O₄ at 1.5 Å, Ga₂O₂ at 2.3 Å", "on_the_relaxed_bare_face": "each element's outermost atom lies at a depth of 0.0 Å for O, 0.3 Å for Sr and 1.2 Å for Ga", "note": "The lattice lengths are the unstrained crystal's, and the bare levels the strained film's.", "hse06_gap_eV": 4.37, "r2scan_rvv10_gap_without_spin_orbit_coupling_eV": 3.16, "spin_orbit_coupling_included": true, "bare_ionisation_energy_eV": 5.19, "bare_electron_affinity_eV": 0.82}, "fit": "1 cell of SrGa₄O₇(100) on 2 of PtF₄(010), with [001] along [001], in 51.1 Å² and 152 atoms; the film is strained by +0.2% and −3.0% in the plane and +1.3% along its normal", "values": {"valence_offset_eV": -0.86, "conduction_offset_eV": 0.21, "work_of_separation_J_per_m2": 1.63, "shortest_distance_across_A": 1.98, "interface_dipole_eV": -7.36, "alignment": "straddling (type I), with the lower conduction edge in PtF₄ and the higher valence edge in PtF₄"}, "standard_errors": {}, "definitions": {"valence_offset_eV": "The film's valence edge less the substrate's.", "conduction_offset_eV": "The film's conduction edge less the substrate's.", "work_of_separation_J_per_m2": "The energy to part the interface into two relaxed slabs, with the film still strained.", "shortest_distance_across_A": "The shortest distance between an atom of the substrate and one of the film.", "interface_dipole_eV": "How far joining raises the film's levels against the substrate's, from where a common vacuum level puts them."}, "search": ["the learned potential PET-MAD, with D3's dispersion, relaxed 96 placings of 3 pairs of endings, and has a work of separation of 1.30 J/m² for this one", "PtF₄ ends, before relaxing and in one cell of its face, in F, F at 0.8 Å, Pt at 1.6 Å, F₂ at 2.4 Å (the cut goes through a plane of F₂, and leaves it partly filled, with F)", "SrGa₄O₇ ends, before relaxing and in one cell of its face, in Sr₂O₂, Ga₂O₄ at 1.5 Å, Ga₂O₂ at 2.3 Å"], "other_endings": ["in the same DFT with SrGa₄O₇ ending in SrO, Ga₂O₄ at 1.5 Å, Ga₂O₂ at 2.3 Å (the cut goes through a plane of Sr₂O₂, and leaves it partly filled, with SrO), which ranks 0.37 J/m² behind: valence offset +1.35 eV, conduction offset +2.42 eV, dipole −3.89 eV and work of separation 1.09 J/m², with a bare ionisation energy of 6.44 eV for SrGa₄O₇ and O–Pt nearest across (its joined cell's furthest atom, of F, moved 1.81 Å; less sure, for states deep in a bare slab's gap, a rearranged joined cell and a rearranged bare slab)", "in the same DFT with SrGa₄O₇ ending in Ga₂O₄, Ga₂O₂ at 0.8 Å, Ga₂O₂ at 2.7 Å, which ranks 0.58 J/m² behind: valence offset +1.00 eV, conduction offset +2.07 eV, dipole −2.12 eV and work of separation 1.05 J/m², with a bare ionisation energy of 8.57 eV for SrGa₄O₇ and Ga–F nearest across (its joined cell's furthest atom, of F, moved 1.52 Å; less sure, for states deep in a bare slab's gap, a rearranged joined cell and a rearranged bare slab)"], "bonding": "shortest distance across 1.98 Å (O–Pt, the film's atom first); contacts within 1.17 times their covalent radii and 0.7 Å of both atoms' shortest: O–Pt 2.0 per nm² at 1.98 Å, Sr–F 19.6 per nm² at 2.46–2.92 Å", "structure": {"cell_A": [[-2.844, 4.747, 0.0], [-7.922, -4.747, 0.0], [0.0, 0.0, 51.84]], "symbols": "F F Pt F F F F Pt F F F F Pt F F F F Pt F F F F Pt F F F F Pt F F F F Pt F F F F Pt F F F F Pt F F F F Pt F F F F Pt F F F F Pt F F F F Pt F F F F Pt F F F F Pt F F F F Pt F F O O Ga Ga O O Ga Ga O O O O Ga Ga O O Ga Ga O O Sr Sr O O O O Ga Ga O O Ga Ga O O O O Ga Ga O O Ga Ga O O Sr Sr O O O O Ga Ga O O Ga Ga O O O O Ga Ga O O Ga Ga O O Sr Sr O O", "substrate_atoms": 80, "positions_from_the_learned_potential_A": [[-6.38, 0.1, 6.62], [-9.19, 0.1, 7.31], [-7.96, -4.37, 8.2], [-3.11, 3.35, 8.75], [-1.8, 0.85, 9.09], [-4.43, 0.81, 9.9], [-8.4, -1.58, 9.74], [-2.72, 0.05, 10.64], [-6.47, -0.55, 11.36], [-2.48, 1.87, 11.5], [-9.12, -0.52, 12.22], [-7.75, -2.88, 12.26], [-1.44, 2.4, 13.07], [-1.76, 0.72, 13.88], [-3.17, 3.08, 13.89], [-8.4, -1.67, 14.66], [-4.45, 0.72, 14.67], [-6.67, -2.35, 15.47], [-2.5, 1.89, 16.27], [-6.45, -0.5, 16.28], [-7.72, -2.87, 17.06], [-9.15, -0.48, 17.07], [-0.02, 0.03, 17.87], [-3.18, 3.09, 18.67], [-1.75, 0.7, 18.68], [-4.44, 0.7, 19.46], [-8.41, -1.65, 19.47], [-2.71, 0.03, 20.27], [-6.49, -0.52, 21.1], [-2.24, 1.79, 21.14], [-9.09, -0.62, 21.85], [-7.44, -2.92, 22.3], [-9.18, -2.44, 22.82], [-1.31, 0.61, 24.09], [-3.26, 2.75, 23.09], [-8.32, -1.57, 24.47], [-4.57, 1.54, 25.08], [-6.6, -1.84, 25.48], [-2.57, 3.07, 25.56], [-7.77, -2.38, 26.96], [-0.99, 0.1, 6.62], [-3.81, 0.1, 7.31], [-5.42, 0.37, 8.2], [-5.65, -1.4, 8.75], [-7.19, 0.85, 9.09], [-6.97, -3.94, 9.9], [-3.01, -1.58, 9.74], [-8.1, 0.05, 10.64], [-1.09, -0.55, 11.36], [-5.02, -2.87, 11.5], [-3.74, -0.52, 12.22], [-5.21, 1.86, 12.26], [-3.98, -2.35, 13.07], [-7.14, 0.72, 13.88], [-5.71, -1.67, 13.89], [-3.02, -1.67, 14.66], [-6.99, -4.03, 14.67], [-4.13, 2.4, 15.47], [-5.04, -2.86, 16.27], [-1.06, -0.5, 16.28], [-5.18, 1.87, 17.06], [-3.77, -0.48, 17.07], [-5.4, 0.03, 17.87], [-5.72, -1.65, 18.67], [-7.13, 0.7, 18.68], [-6.98, -4.04, 19.46], [-3.03, -1.65, 19.47], [-8.09, 0.03, 20.27], [-1.13, -0.53, 21.15], [-5.16, -2.88, 21.15], [-3.9, -0.38, 21.78], [-5.49, 1.93, 21.9], [-4.21, -2.15, 22.69], [-7.28, 1.0, 23.67], [-5.73, -1.25, 23.8], [-3.24, -1.11, 24.05], [-6.76, -3.72, 24.9], [-4.23, 3.4, 24.65], [-4.78, -1.94, 26.2], [-2.15, -0.68, 26.31], [-6.49, 0.3, 44.91], [-6.43, -2.89, 45.0], [-3.01, 0.07, 44.37], [-2.84, 3.42, 44.85], [-3.92, -1.24, 45.01], [-9.11, -1.11, 45.22], [-5.73, -1.3, 44.66], [-8.24, 0.44, 44.69], [-3.63, 1.85, 44.38], [-1.14, 0.01, 44.35], [-5.79, -1.24, 42.67], [-8.36, 0.45, 42.69], [-4.07, 1.83, 42.53], [-0.95, 0.31, 42.49], [-5.62, 1.56, 41.7], [-8.03, -3.11, 41.68], [-6.73, 0.12, 41.87], [-6.22, -2.81, 41.83], [-2.85, 0.4, 42.32], [-3.4, 3.4, 41.83], [-9.53, -1.84, 40.23], [-3.13, -1.22, 40.24], [-7.32, -0.5, 40.24], [-5.34, -2.57, 40.24], [-1.95, 0.96, 38.72], [-4.12, 2.9, 38.72], [-5.91, -3.33, 38.68], [-6.37, -0.37, 38.69], [-9.85, -0.0, 38.63], [-4.6, -0.07, 38.65], [-0.77, -0.22, 38.0], [-3.61, 1.31, 38.01], [-6.8, -1.94, 37.77], [-7.17, 1.06, 37.76], [-1.0, -0.26, 36.15], [-3.47, 1.49, 36.15], [-7.02, -1.98, 35.91], [-7.02, 1.24, 35.91], [-8.71, -2.2, 35.28], [-6.04, 2.61, 35.26], [-1.88, 1.13, 35.23], [-4.27, 2.91, 35.22], [-5.84, -3.16, 35.2], [-6.52, -0.36, 35.2], [-4.66, -0.98, 33.67], [-9.03, -0.36, 33.68], [-2.45, 0.36, 33.67], [-3.31, 3.03, 33.68], [-5.04, -2.87, 32.05], [-7.19, -0.97, 32.15], [-3.93, 2.26, 32.15], [-1.48, 0.48, 32.13], [-5.07, 0.9, 32.24], [-7.64, -3.92, 32.05], [-6.69, 0.65, 31.43], [-6.71, -2.52, 31.33], [-1.92, -1.09, 31.23], [-2.37, 1.86, 31.25], [-6.66, 0.66, 29.6], [-6.51, -2.21, 29.48], [-2.13, -1.1, 29.38], [-2.16, 2.13, 29.43], [-3.85, -1.25, 28.83], [-9.13, -1.15, 29.08], [-4.86, -2.73, 28.76], [-7.43, -0.76, 28.5], [-3.8, 2.48, 28.63], [-1.67, 0.55, 28.71], [-10.48, -0.03, 27.33], [-4.17, 0.49, 27.2], [-8.26, 0.76, 27.57], [-6.49, -0.32, 26.73]], "relaxed_positions_A": [[-6.38, 0.1, 6.62], [-9.19, 0.1, 7.31], [-7.96, -4.37, 8.2], [-3.11, 3.35, 8.75], [-1.8, 0.85, 9.09], [-4.43, 0.81, 9.9], [-8.4, -1.58, 9.74], [-2.72, 0.05, 10.64], [-6.47, -0.55, 11.36], [-2.48, 1.87, 11.5], [-9.12, -0.52, 12.22], [-7.75, -2.88, 12.26], [-1.44, 2.4, 13.07], [-1.76, 0.72, 13.88], [-3.17, 3.08, 13.89], [-8.4, -1.67, 14.66], [-4.45, 0.72, 14.67], [-6.67, -2.35, 15.47], [-2.5, 1.89, 16.27], [-6.45, -0.5, 16.28], [-7.72, -2.87, 17.06], [-9.15, -0.48, 17.07], [-0.02, 0.03, 17.87], [-3.18, 3.09, 18.67], [-1.75, 0.7, 18.68], [-4.44, 0.7, 19.46], [-8.41, -1.65, 19.47], [-2.71, 0.03, 20.27], [-6.49, -0.5, 21.11], [-2.4, 1.8, 21.15], [-9.06, -0.46, 21.82], [-7.62, -3.17, 22.15], [-9.26, -2.59, 22.81], [-1.29, -0.53, 25.65], [-3.09, 2.98, 23.42], [-8.36, -1.96, 24.46], [-4.15, 0.53, 24.48], [-6.54, -2.25, 25.35], [-2.49, 1.93, 25.86], [-7.47, -2.89, 26.99], [-0.99, 0.1, 6.62], [-3.81, 0.1, 7.31], [-5.42, 0.37, 8.2], [-5.65, -1.4, 8.75], [-7.19, 0.85, 9.09], [-6.97, -3.94, 9.9], [-3.01, -1.58, 9.74], [-8.1, 0.05, 10.64], [-1.09, -0.55, 11.36], [-5.02, -2.87, 11.5], [-3.74, -0.52, 12.22], [-5.21, 1.86, 12.26], [-3.98, -2.35, 13.07], [-7.14, 0.72, 13.88], [-5.71, -1.67, 13.89], [-3.02, -1.67, 14.66], [-6.99, -4.03, 14.67], [-4.13, 2.4, 15.47], [-5.04, -2.86, 16.27], [-1.06, -0.5, 16.28], [-5.18, 1.87, 17.06], [-3.77, -0.48, 17.07], [-5.4, 0.03, 17.87], [-5.72, -1.65, 18.67], [-7.13, 0.7, 18.68], [-6.98, -4.04, 19.46], [-3.03, -1.65, 19.47], [-8.09, 0.03, 20.27], [-1.13, -0.52, 21.14], [-5.06, -2.86, 21.09], [-3.75, -0.52, 21.86], [-5.26, 1.83, 21.94], [-4.06, -2.35, 22.67], [-7.16, 0.77, 23.58], [-5.72, -1.63, 23.62], [-3.07, -1.76, 24.28], [-6.64, -4.18, 24.93], [-4.15, 2.39, 24.96], [-4.92, -2.41, 26.73], [-2.29, -2.86, 26.56], [-5.83, -0.5, 44.73], [-5.78, -3.69, 44.83], [-2.35, -0.73, 44.2], [-2.18, 2.62, 44.68], [-3.26, -2.04, 44.84], [-8.45, -1.91, 45.05], [-5.07, -2.09, 44.48], [-7.58, -0.36, 44.52], [-2.98, 1.05, 44.21], [-0.48, -0.79, 44.18], [-5.13, -2.04, 42.5], [-7.7, -0.35, 42.51], [-3.41, 1.03, 42.36], [-0.29, -0.49, 42.32], [-4.96, 0.77, 41.53], [-7.38, -3.91, 41.51], [-6.08, -0.68, 41.69], [-5.56, -3.61, 41.66], [-2.19, -0.39, 42.15], [-2.75, 2.6, 41.66], [-8.87, -2.64, 40.06], [-2.47, -2.02, 40.07], [-6.67, -1.3, 40.07], [-4.68, -3.37, 40.07], [-1.29, 0.16, 38.55], [-3.46, 2.1, 38.54], [-5.25, -4.12, 38.51], [-5.71, -1.16, 38.52], [-9.19, -0.8, 38.46], [-3.94, -0.87, 38.48], [-0.11, -1.02, 37.83], [-2.95, 0.51, 37.83], [-6.14, -2.74, 37.6], [-6.51, 0.26, 37.59], [-0.35, -1.06, 35.97], [-2.81, 0.7, 35.98], [-6.37, -2.78, 35.74], [-6.37, 0.44, 35.74], [-8.05, -3.0, 35.1], [-5.38, 1.81, 35.09], [-1.23, 0.33, 35.06], [-3.62, 2.12, 35.05], [-5.19, -3.96, 35.03], [-5.86, -1.16, 35.03], [-4.0, -1.78, 33.5], [-8.37, -1.16, 33.51], [-1.8, -0.44, 33.5], [-2.65, 2.23, 33.51], [-4.38, -3.66, 31.9], [-6.59, -1.78, 31.82], [-3.27, 1.47, 31.98], [-0.83, -0.32, 31.97], [-4.4, 0.08, 32.0], [-6.99, -4.74, 31.89], [-6.03, -0.12, 31.25], [-6.03, -3.38, 31.16], [-1.28, -1.88, 31.07], [-1.7, 1.06, 31.08], [-6.21, -0.13, 29.4], [-5.93, -3.18, 29.23], [-1.57, -1.86, 29.22], [-1.64, 1.35, 29.26], [-3.34, -1.95, 28.81], [-8.72, -1.8, 29.01], [-4.22, -3.47, 28.41], [-6.96, -1.7, 28.67], [-3.32, 1.58, 28.58], [-1.07, -0.22, 28.51], [-9.89, -0.65, 27.03], [-3.55, -0.26, 26.92], [-7.29, -0.31, 27.18], [-6.44, -0.38, 25.98]], "largest_force_eV_per_A": 0.178}, "notes_on_the_results": {"warnings": ["Alone, the slab of PtF₄ has states deep in its gap, as a face that isn't fully reconstructed does. Its bare levels, the dipole and the work may therefore be far from a real surface's, and so may the line-up where the crystals hardly bond.", "The joined cell has rearranged, moving an atom of F in PtF₄ by 2.6 Å and an atom of O in SrGa₄O₇ by 1.8 Å, and another search could end elsewhere.", "The crystals have begun to react or mix, and the values include that. These atoms have lost at least half of their shortest bonds to their own crystal, and are bonded to the other: 1 O of SrGa₄O₇ (from Ga to Pt).", "Alone, the slab of PtF₄ has rearranged, moving an atom of F by 1.9 Å. Its bare levels are that slab's, and the work is measured against it."]}, "run_times": ["structure search with the learned potential PET-MAD and D3 (152 atoms): 931 s on 16 vCPUs (AMD EPYC).", "r²SCAN+rVV10 potentials and edges of a bulk crystal in our DFT code, 2 runs (10 to 24 atoms): 7 to 12 s each on 16 vCPUs (AMD EPYC).", "HSE06 band edges of a bulk crystal in our DFT code (10 atoms): 19 s on 16 vCPUs (AMD EPYC).", "HSE06 band edges of a bulk crystal in our DFT code (24 atoms): 18 s on 60 vCPUs (AMD EPYC).", "r²SCAN+rVV10 relaxation of a slab in our DFT code, 8 runs (72 to 152 atoms): 51 to 3,029 s each on 16 vCPUs (AMD EPYC, Intel Xeon).", "r²SCAN+rVV10 single point of a slab in our DFT code, 7 runs (72 to 152 atoms): 25 to 219 s each on 16 vCPUs (AMD EPYC)."]}